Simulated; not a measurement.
{"formula": "Sr2Sc2Si2O", "space_group": "I4/mmm", "property": "core-level binding energy in X-ray photoemission", "of": {"line": "Sr 3d5/2"}, "method": {"name": "HSE06 without the valence electrons' spin–orbit coupling, with a core electron lifted to the Fermi level on one atom in a supercell of 63 atoms, and the valence electrons relaxed (ΔSCF)", "program": "dft", "known_error": "In our tests without moments, this calculation in HSE06 put 15 measured lines of elements past Ti too low by 0.4 to 2.8 eV, so only differences between one element's crystals should be set against measurements."}, "notes": ["The energies are the calculation's own, with no measured line to set their scale. In the supercell, the DFT code's search for a lower state of the electrons was off. Satellites, vibrations and surfaces are left out."], "caution": "Some of these results are doubtful; see the notes after them.", "values": {"binding_energy_from_the_fermi_level_eV": 132.36, "counted_from": "the Fermi level"}, "structure": {"cell": {"a": 4.388, "c": 16.301}, "sites": [["Sr", "4e", 0, 0, 0.17], ["Sc", "4c", 0, 0.5, 0], ["Si", "4e", 0, 0, 0.3839], ["O", "2a", 0, 0, 0]], "relaxed_in": "r²SCAN", "starting_structure": "a guess, made by putting other elements into another crystal's structure, and relaxing or resizing it with learned potentials"}, "ground_state": {"method": "r²SCAN", "program": "dft", "energy_above_hull_meV_per_atom": 0, "magnetic_order": "none"}, "notes_on_the_results": {"notes": ["The crystal has few states at the Fermi level, so the lifted electron may raise that level in the supercell, and the energy with it. In r²SCAN such crystals' lines lay up to 0.8 eV above those with the electron taken out.", "The same calculation in plain r²SCAN gives 133.69 eV. Part of that difference is the core's own, and alike in all of the element's crystals.", "The remaining notes are on the crystal's structure and ground state.", "The ground state's bands, in r²SCAN, touch or overlap only slightly, and that functional can close a real gap."]}, "run_times": {"this_property": ["HSE06 single point (7 atoms, 144 k-points): 10 s on 16 vCPUs (AMD EPYC).", "HSE06 ΔSCF core-level binding energy from a ground state and a spin-polarised core-hole run (63 atoms, 16 k-points): 30 min on 32 vCPUs (Intel Xeon).", "r²SCAN single point (7 atoms, 144 k-points): 9 s on 4 vCPUs (Intel Xeon).", "r²SCAN ΔSCF core-level binding energy from a ground state and a spin-polarised core-hole run (63 atoms, 16 k-points): 2.1 min on 16 vCPUs (Intel Xeon).", "Together these used 16 vCPU-hours."]}}